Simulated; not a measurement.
{"material": "P2₁2₁2₁ As₂O₅(100) on I-42d MgGeAs₂(001)", "family": "junctions of semiconductors and insulators", "design": {"substrate": "MgGeAs2", "film": "As2O5", "fit": 1}, "method": "One abrupt interface between two stoichiometric slabs in vacuum, at 0 K, with the film strained to the substrate. Indices are on the axes of each space group's standard setting. Each crystal was relaxed beforehand in r²SCAN+rVV10 in VASP. The learned potential PET-MAD ranked its faces and endings, and with D3 chose the arrangement, and but for magnetic metals and some other magnets set the film's thinning and inner displacements and each slab's far face, which DFT holds as they are. r²SCAN+rVV10 in our DFT code (PAW, 480 eV, dipole correction) relaxed up to 6 Å on each side of the interface, and the same atoms of each slab alone, for up to three pairs of endings. The values are those of the pair with the highest work of separation less the cost of its two cuts, which is the potential's less what the bare slabs gain in DFT. Band edges are those of the unstrained bulk crystals in HSE06, plus any spin–orbit shift from r²SCAN in VASP, lined up by the atoms' potentials in each slab's middle, and followed to the interface along any field there.", "check_against_measurements": {"summary": "The valence offsets were compared with published measurements on 103 pairs, whatever face was measured, and the conduction offsets on 40, many of them derived from measured gaps. They were 0.91 and 0.93 eV off (root mean square). Half of the valence offsets were within 0.38 eV, but 19 missed by over 1 eV, and the worst by 3.9 eV. Sorted afterwards, those with a face that is said to be made neutral by a partly filled plane, or with a warning of a field, did no better than predicting no change, and those with a gap of over 6 eV were about 1.2 eV off. The work and the dipole are unchecked. About a fifth of the library was added after this comparison: most of its magnets, ordered alloys and semimetals, every crystal of over 24 atoms, and those with Pr, Nd or a noble gas.", "properties": {"valence offset": {"bar": "missed, with a mean error in a change of 0.92 eV, against a bar of 0.35 and 1.76 for predicting no change", "least_change_taken_as_resolved": "0.95 eV"}, "conduction offset": {"bar": "missed, with a mean error in a change of 0.70 eV, against a bar of 0.35 and 1.42 for predicting no change", "least_change_taken_as_resolved": "0.95 eV"}}}, "known_limit": "Our DFT code often warns that a k-mesh, which is shifted off Γ, lacks the crystal's symmetry. For 107 bulk crystals with that warning, the HSE06 gaps were within 0.1 eV of VASP's. Its effect on the slabs is untested.", "warnings": ["Only those faces of As₂O₅ that have small cells were tried, so it may have one of lower energy.", "Nothing tests how far the two crystals would react in time, or whether this interface could be grown. Other faces, endings or oxygen contents can give very different values."], "caution": "Some of these results are doubtful; see the notes after them.", "substrate": {"formula": "MgGeAs2", "space_group": "I-42d", "lattice_lengths_A": [5.944, 5.944, 11.071], "face": "(001)", "cells_in_the_ending": 1, "outer_planes_before_relaxing": "As, MgGe at 1.4 Å, As₂ at 2.8 Å (the cut goes through a plane of As₂, and leaves it partly filled, with As)", "on_the_relaxed_bare_face": "each element's outermost atom lies at a depth of 0.0 Å for As, 1.2 Å for Mg and 1.3 Å for Ge", "hse06_gap_eV": 1.51, "r2scan_rvv10_gap_without_spin_orbit_coupling_eV": 1.25, "spin_orbit_coupling_included": true, "bare_ionisation_energy_eV": 5.53, "bare_electron_affinity_eV": 4.02}, "film": {"formula": "As2O5", "space_group": "P2_12_12_1", "lattice_lengths_A": [4.635, 8.477, 8.655], "face": "(100)", "cells_in_the_ending": 1, "outer_planes_before_relaxing": "O, O₂ at 0.8 Å, As₂O at 1.2 Å, O at 1.4 Å (the cut goes through a plane of As₂O₃, and leaves it partly filled, with As₂O₂)", "on_the_relaxed_bare_face": "each element's outermost atom lies at a depth of 0.0 Å for O and 1.2 Å for As", "note": "The lattice lengths are the unstrained crystal's, and the bare levels the strained film's.", "hse06_gap_eV": 3.79, "r2scan_rvv10_gap_without_spin_orbit_coupling_eV": 2.52, "spin_orbit_coupling_included": true, "bare_ionisation_energy_eV": 9.75, "bare_electron_affinity_eV": 5.97}, "fit": "1 cell of As₂O₅(100) on 2 of MgGeAs₂(001), with [001] along [110], in 70.7 Å² and 176 atoms; the film is strained by −0.8% and −2.9% in the plane and +1.6% along its normal", "values": {"valence_offset_eV": -3.26, "conduction_offset_eV": -0.98, "work_of_separation_J_per_m2": 2.26, "shortest_distance_across_A": 1.74, "interface_dipole_eV": 0.97, "alignment": "staggered (type II), with the lower conduction edge in As₂O₅ and the higher valence edge in MgGeAs₂"}, "standard_errors": {}, "definitions": {"valence_offset_eV": "The film's valence edge less the substrate's.", "conduction_offset_eV": "The film's conduction edge less the substrate's.", "work_of_separation_J_per_m2": "The energy to part the interface into two relaxed slabs, with the film still strained.", "shortest_distance_across_A": "The shortest distance between an atom of the substrate and one of the film.", "interface_dipole_eV": "How far joining raises the film's levels against the substrate's, from where a common vacuum level puts them."}, "search": ["the learned potential PET-MAD, with D3's dispersion, relaxed 120 placings of 3 pairs of endings, and has a work of separation of 2.35 J/m² for this one", "MgGeAs₂ ends, before relaxing and in one cell of its face, in As, MgGe at 1.4 Å, As₂ at 2.8 Å (the cut goes through a plane of As₂, and leaves it partly filled, with As)", "As₂O₅ ends, before relaxing and in one cell of its face, in O, O₂ at 0.8 Å, As₂O at 1.2 Å, O at 1.4 Å (the cut goes through a plane of As₂O₃, and leaves it partly filled, with As₂O₂)", "As₂O₅ is chiral, and the search may have laid it in either hand"], "other_endings": ["in the same DFT with As₂O₅ ending in AsO, O₂ at 0.9 Å, AsO₂ at 1.3 Å, AsO₂ at 2.2 Å (the cut goes through a plane of As₂O₃, and leaves it partly filled, with AsO), which ranks 0.33 J/m² behind: valence offset −3.56 eV, conduction offset −1.29 eV, dipole −0.15 eV and work of separation 1.97 J/m², with a bare ionisation energy of 8.94 eV for As₂O₅ and O–As nearest across (its joined cell's furthest atom, of As, moved 2.91 Å; less sure, for charge in r²SCAN's own bands, a rearranged joined cell, a rearranged bare slab and the start of a reaction or of mixing)"], "bonding": "shortest distance across 1.74 Å (O–As, the film's atom first); contacts within 1.17 times their covalent radii and 0.7 Å of both atoms' shortest: O–As 2.8 per nm² at 1.74–2.01 Å, O–Mg 7.1 per nm² at 1.94–2.40 Å, O–Ge 1.4 per nm² at 1.94 Å", "structure": {"cell_A": [[5.944, 5.944, 0.0], [-5.944, 5.944, 0.0], [0.0, 0.0, 56.0]], "symbols": "As Mg Ge As As Mg Ge As As Mg Ge As As Mg Ge As As Mg Ge As As Mg Ge As As Mg Ge As As Mg Ge As As Mg Ge As As Mg Ge As As Mg Ge As As Mg Ge As As Mg Ge As As Mg Ge As As Mg Ge As As Mg Ge As O O O As As O O O O As As O O O O O O As As O O O O As As O O O O O O As As O O O O As As O O O O O O As As O O O O As As O O O O O O As As O O O O As As O O O O O O As As O O O O As As O O O O O O As As O O O O As As O O O O O O As As O O O O As As O O O", "substrate_atoms": 64, "positions_from_the_learned_potential_A": [[3.68, 4.07, 6.98], [-0.21, 3.31, 8.32], [-2.63, 5.51, 8.69], [1.44, 4.6, 9.87], [-1.4, 7.3, 9.76], [-2.97, 8.87, 11.2], [0.0, 0.03, 11.28], [1.34, 1.49, 12.63], [-1.34, 10.4, 12.63], [-2.97, 5.94, 14.01], [0.0, 2.97, 14.01], [-1.49, 7.58, 15.4], [1.49, 4.31, 15.4], [0.0, 0.0, 16.78], [2.97, 2.97, 16.78], [4.31, 4.46, 18.17], [-4.31, 7.43, 18.17], [0.0, 2.97, 19.55], [-2.97, 5.94, 19.55], [1.49, 4.61, 20.93], [-1.49, 7.28, 20.93], [2.97, 2.97, 22.32], [0.0, 0.0, 22.32], [1.35, 1.49, 23.76], [-1.39, 10.42, 23.67], [-2.98, 5.91, 25.19], [-0.09, 2.95, 25.08], [-1.37, 7.65, 26.37], [1.32, 4.37, 26.75], [-0.1, 10.74, 28.71], [-2.39, 9.44, 27.88], [-3.37, 7.37, 28.84], [-2.26, 4.07, 6.98], [-0.21, 9.25, 8.32], [3.32, 5.51, 8.69], [-4.51, 4.6, 9.87], [4.55, 7.3, 9.76], [2.98, 8.87, 11.2], [0.0, 5.97, 11.28], [1.34, 7.43, 12.63], [-1.34, 4.46, 12.63], [2.97, 5.94, 14.01], [0.0, 8.92, 14.01], [-1.49, 1.63, 15.4], [1.49, 10.26, 15.4], [0.0, 5.94, 16.78], [-2.97, 2.97, 16.78], [-1.63, 4.46, 18.17], [1.63, 7.43, 18.17], [0.0, 8.92, 19.55], [2.97, 5.94, 19.55], [-4.46, 4.61, 20.93], [4.46, 7.28, 20.93], [-2.97, 2.97, 22.32], [0.0, 5.94, 22.32], [1.43, 7.38, 23.72], [-1.39, 4.48, 23.72], [2.99, 5.85, 25.26], [0.06, 8.98, 24.91], [-1.38, 1.52, 26.68], [1.34, 10.28, 26.51], [-0.32, 3.19, 28.58], [2.29, 8.22, 27.31], [0.41, 6.62, 27.77], [-0.08, 7.55, 49.02], [2.48, 6.45, 48.21], [4.52, 4.6, 48.08], [-3.25, 6.95, 47.79], [0.97, 7.37, 47.82], [3.7, 7.18, 47.93], [1.86, 8.7, 47.13], [2.54, 2.7, 47.2], [-2.08, 6.34, 46.65], [-2.09, 9.75, 46.86], [3.44, 8.17, 46.45], [-4.71, 6.35, 46.83], [0.43, 6.49, 46.44], [-0.87, 8.72, 46.18], [-0.67, 2.29, 46.2], [-2.54, 3.85, 45.81], [3.01, 4.6, 45.57], [-0.99, 7.09, 45.45], [0.31, 1.03, 45.57], [2.97, 7.18, 45.16], [5.25, 5.67, 45.2], [-0.78, 5.48, 44.54], [-2.35, 7.65, 44.38], [-2.08, 4.46, 44.29], [3.67, 5.71, 44.3], [0.2, 7.77, 44.23], [1.07, 1.63, 44.2], [-3.53, 5.29, 43.95], [2.03, 5.54, 43.51], [-1.6, 10.24, 43.39], [-1.46, 3.32, 43.24], [-3.4, 6.94, 43.15], [1.12, 6.93, 43.11], [4.35, 6.74, 42.97], [2.14, 8.24, 42.8], [2.35, 2.6, 42.32], [-2.11, 6.29, 42.09], [-2.24, 9.53, 42.01], [3.75, 8.1, 41.97], [-4.63, 6.2, 41.96], [0.38, 6.34, 41.74], [-0.89, 8.57, 41.58], [-0.54, 2.37, 41.21], [-2.84, 3.62, 41.05], [3.01, 4.57, 40.84], [-1.06, 6.95, 40.78], [0.37, 0.99, 40.78], [3.07, 7.11, 40.62], [5.28, 5.62, 40.45], [-0.87, 5.33, 39.96], [-2.36, 7.58, 39.73], [-2.23, 4.34, 39.65], [3.68, 5.77, 39.62], [0.17, 7.67, 39.6], [1.1, 1.59, 39.39], [-3.57, 5.3, 39.23], [2.02, 5.56, 38.85], [-1.63, 10.25, 38.7], [-1.53, 3.36, 38.48], [-3.41, 6.93, 38.43], [1.11, 6.93, 38.42], [4.35, 6.76, 38.27], [2.14, 8.24, 38.09], [2.35, 2.6, 37.61], [-2.11, 6.29, 37.38], [-2.24, 9.53, 37.3], [3.75, 8.1, 37.26], [-4.63, 6.2, 37.25], [0.38, 6.34, 37.03], [-0.89, 8.57, 36.88], [-0.54, 2.37, 36.5], [-2.84, 3.62, 36.34], [3.01, 4.57, 36.13], [-1.06, 6.95, 36.07], [0.37, 0.99, 36.07], [3.07, 7.11, 35.91], [5.28, 5.62, 35.74], [-0.94, 5.36, 35.22], [-2.42, 7.57, 35.05], [-2.28, 4.36, 34.96], [3.7, 5.78, 34.93], [0.1, 7.65, 34.86], [1.02, 1.53, 34.59], [-3.67, 5.24, 34.46], [2.08, 5.56, 34.14], [-1.57, 10.28, 33.89], [-1.52, 3.44, 33.75], [-3.42, 6.92, 33.76], [1.11, 6.9, 33.75], [4.37, 6.82, 33.57], [2.09, 8.29, 33.54], [2.38, 2.58, 32.9], [-2.17, 6.26, 32.7], [-2.18, 9.45, 32.58], [3.65, 8.17, 32.67], [-4.76, 6.27, 32.2], [0.4, 6.28, 32.38], [-0.87, 8.55, 31.97], [-0.77, 2.38, 31.6], [-2.93, 3.65, 31.65], [3.07, 4.39, 31.28], [-1.13, 6.78, 31.34], [0.22, 1.1, 31.1], [2.85, 7.04, 31.5], [5.08, 5.91, 30.26], [-1.65, 4.41, 29.26], [-2.65, 7.58, 30.36], [-3.07, 3.84, 29.97], [3.14, 5.87, 30.31], [0.8, 1.92, 29.65], [-4.4, 4.8, 29.72], [2.57, 8.29, 29.16]], "relaxed_positions_A": [[3.68, 4.07, 6.98], [-0.21, 3.31, 8.32], [-2.63, 5.51, 8.69], [1.44, 4.6, 9.87], [-1.4, 7.3, 9.76], [-2.97, 8.87, 11.2], [0.0, 0.03, 11.28], [1.34, 1.49, 12.63], [-1.34, 10.4, 12.63], [-2.97, 5.94, 14.01], [0.0, 2.97, 14.01], [-1.49, 7.58, 15.4], [1.49, 4.31, 15.4], [0.0, 0.0, 16.78], [2.97, 2.97, 16.78], [4.31, 4.46, 18.17], [-4.31, 7.43, 18.17], [0.0, 2.97, 19.55], [-2.97, 5.94, 19.55], [1.49, 4.61, 20.93], [-1.49, 7.28, 20.93], [2.97, 2.97, 22.32], [0.0, 0.0, 22.32], [1.39, 1.45, 23.73], [-1.41, 10.45, 23.69], [-2.84, 5.95, 25.18], [-0.01, 2.89, 25.09], [-1.3, 7.74, 26.49], [1.22, 4.27, 26.73], [-0.05, 10.16, 28.88], [-2.57, 9.44, 27.81], [-3.49, 7.35, 28.76], [-2.26, 4.07, 6.98], [-0.21, 9.25, 8.32], [3.32, 5.51, 8.69], [-4.51, 4.6, 9.87], [4.55, 7.3, 9.76], [2.98, 8.87, 11.2], [0.0, 5.97, 11.28], [1.34, 7.43, 12.63], [-1.34, 4.46, 12.63], [2.97, 5.94, 14.01], [0.0, 8.92, 14.01], [-1.49, 1.63, 15.4], [1.49, 10.26, 15.4], [0.0, 5.94, 16.78], [-2.97, 2.97, 16.78], [-1.63, 4.46, 18.17], [1.63, 7.43, 18.17], [0.0, 8.92, 19.55], [2.97, 5.94, 19.55], [-4.46, 4.61, 20.93], [4.46, 7.28, 20.93], [-2.97, 2.97, 22.32], [0.0, 5.94, 22.32], [1.39, 7.42, 23.73], [-1.33, 4.42, 23.71], [2.85, 5.81, 25.28], [0.09, 9.08, 24.97], [-1.44, 1.46, 26.58], [1.39, 10.46, 26.5], [-0.53, 3.23, 28.58], [2.35, 8.39, 27.32], [0.31, 7.39, 28.29], [-0.15, 7.52, 48.95], [2.41, 6.41, 48.14], [4.45, 4.57, 48.0], [-3.32, 6.92, 47.71], [0.89, 7.34, 47.75], [3.63, 7.15, 47.86], [1.79, 8.67, 47.06], [2.47, 2.66, 47.13], [-2.15, 6.31, 46.58], [-2.16, 9.71, 46.79], [3.37, 8.14, 46.38], [-4.78, 6.31, 46.75], [0.36, 6.46, 46.37], [-0.94, 8.68, 46.11], [-0.74, 2.26, 46.13], [-2.61, 3.81, 45.74], [2.93, 4.57, 45.5], [-1.06, 7.06, 45.37], [0.24, 1.0, 45.5], [2.9, 7.14, 45.09], [5.18, 5.63, 45.13], [-0.85, 5.45, 44.46], [-2.42, 7.61, 44.31], [-2.15, 4.43, 44.22], [3.6, 5.68, 44.23], [0.13, 7.73, 44.15], [1.0, 1.6, 44.12], [-3.6, 5.26, 43.88], [1.96, 5.5, 43.44], [-1.67, 10.2, 43.32], [-1.54, 3.29, 43.17], [-3.47, 6.91, 43.07], [1.05, 6.89, 43.04], [4.27, 6.7, 42.89], [2.07, 8.21, 42.73], [2.28, 2.56, 42.24], [-2.18, 6.26, 42.01], [-2.31, 9.5, 41.93], [3.68, 8.07, 41.89], [-4.7, 6.16, 41.88], [0.31, 6.3, 41.67], [-0.96, 8.54, 41.51], [-0.61, 2.33, 41.13], [-2.91, 3.58, 40.98], [2.94, 4.54, 40.77], [-1.13, 6.91, 40.71], [0.3, 0.95, 40.71], [3.0, 7.08, 40.55], [5.21, 5.59, 40.38], [-0.95, 5.29, 39.89], [-2.43, 7.55, 39.66], [-2.3, 4.3, 39.58], [3.61, 5.73, 39.54], [0.1, 7.63, 39.53], [1.03, 1.56, 39.32], [-3.64, 5.26, 39.16], [1.95, 5.52, 38.78], [-1.7, 10.21, 38.62], [-1.61, 3.32, 38.41], [-3.48, 6.89, 38.35], [1.04, 6.9, 38.35], [4.28, 6.72, 38.19], [2.07, 8.21, 38.02], [2.28, 2.56, 37.54], [-2.18, 6.26, 37.31], [-2.31, 9.5, 37.23], [3.68, 8.07, 37.19], [-4.7, 6.16, 37.18], [0.31, 6.3, 36.96], [-0.96, 8.54, 36.8], [-0.61, 2.33, 36.43], [-2.91, 3.58, 36.27], [2.94, 4.54, 36.06], [-1.13, 6.91, 36.0], [0.3, 0.95, 36.0], [3.0, 7.08, 35.84], [5.21, 5.59, 35.67], [-1.0, 5.31, 35.19], [-2.51, 7.52, 35.01], [-2.34, 4.32, 34.88], [3.62, 5.74, 34.84], [0.05, 7.61, 34.8], [0.97, 1.5, 34.55], [-3.71, 5.2, 34.37], [2.0, 5.53, 34.09], [-1.68, 10.24, 33.83], [-1.54, 3.34, 33.77], [-3.49, 6.89, 33.65], [1.04, 6.88, 33.66], [4.31, 6.76, 33.51], [2.06, 8.25, 33.5], [2.29, 2.58, 32.86], [-2.16, 6.31, 32.66], [-2.32, 9.5, 32.48], [3.63, 8.14, 32.61], [-4.79, 6.25, 32.22], [0.36, 6.31, 32.28], [-1.01, 8.65, 31.83], [-0.77, 2.31, 31.62], [-2.91, 3.66, 31.71], [2.87, 4.46, 31.25], [-1.25, 6.87, 31.18], [0.21, 1.04, 31.07], [2.84, 7.08, 31.39], [5.1, 5.76, 30.36], [-1.51, 4.69, 29.53], [-2.87, 7.38, 30.39], [-2.93, 3.97, 30.04], [3.19, 5.89, 30.2], [0.71, 1.9, 29.63], [-4.36, 4.75, 29.77], [3.17, 8.48, 29.07]], "largest_force_eV_per_A": 0.105}, "notes_on_the_results": {"warnings": ["MgGeAs₂'s bare levels, and so the dipole, are those of its partly filled plane, and may be far from a real surface's. So may the line-up, where the crystals hardly bond.", "As₂O₅'s bare levels, and so the dipole, are those of its partly filled plane, and may be far from a real surface's. So may the line-up, where the crystals hardly bond.", "The joined cell has rearranged, moving an atom of Mg in MgGeAs₂ by 2.9 Å and an atom of O in As₂O₅ by 1.4 Å, and another search could end elsewhere.", "The crystals have begun to react or mix, and the values include that. These atoms have lost at least half of their shortest bonds to their own crystal, and are bonded to the other: 1 As of MgGeAs₂ (from Mg to O) and 1 O of As₂O₅ (from As to Mg).", "Alone, the slab of MgGeAs₂ has rearranged, moving an atom of Mg by 2.6 Å. Its bare levels are that slab's, and the work is measured against it."]}, "run_times": ["structure search with the learned potential PET-MAD and D3 (176 atoms): 1,518 s on 16 vCPUs (AMD EPYC).", "r²SCAN+rVV10 potentials and edges of a bulk crystal in our DFT code, 2 runs (8 to 28 atoms): 6 to 23 s each on 16 vCPUs (AMD EPYC, Intel Xeon).", "HSE06 band edges of a bulk crystal in our DFT code (8 atoms): 21 s on 16 vCPUs (AMD EPYC).", "HSE06 band edges of a bulk crystal in our DFT code (28 atoms): 14 s on 60 vCPUs (AMD EPYC).", "r²SCAN+rVV10 relaxation of a slab in our DFT code, 5 runs (64 to 176 atoms): 133 to 1,053 s each on 16 vCPUs (Intel Xeon).", "r²SCAN+rVV10 single point of a slab in our DFT code, 5 runs (64 to 176 atoms): 121 to 506 s each on 16 vCPUs (Intel Xeon)."]}